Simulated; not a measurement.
{"formula": "Cu3V4Te8", "space_group": "R3m", "property": "magnetic ground state among collinear orders", "method": {"name": "r²SCAN", "program": "dft", "known_error": "On metals of V to Ni other than oxides and halides in our tests, it told rightly whether a magnet has a net moment or is an antiferromagnet in 82 of 96, made strong magnets' net moments 14% too large on average, and gave moments to 13 of 22 that have no magnetic order. Its competing phases and elements may have used any of our builds. Put on one zero, their energies agreed within 0.13 meV per atom in nine of ten, but about one magnetic run in fifty ended in another state."}, "notes": ["The moments are spins alone, and a site's is that within a sphere whose radius is about 0.4 of its atom's shortest bond.", "A label such as V1 counts that element's sites, in the structure's order.", "The values with spin–orbit coupling rest on a further run, with no atom moved and the spins started along c. All the others leave it out.", "The polarisation is averaged over about 0.1 eV.", "Moments that are too large can reverse the polarisation's sign, as they do in iron.", "In our tests r²SCAN made most magnetic metals' net moments too large, a few by over half. A weak moment can be several times too large, and even a large one may not be real."], "caution": "Some of these results are doubtful; see the notes after them.", "values": {"magnetic_order": "ferromagnetic", "kind_of_order_is_decided_in_this_method": true, "net_moment_μB_per_formula_unit": 7.88, "magnetisation_T": 0.25, "site_moments_μB": {"Cu": -0.07, "V1": 2.18, "V2": 2.05, "Te1": -0.09, "Te2": -0.16, "Te3": -0.11, "Te4": -0.1}, "spin_polarisation_at_fermi_level_percent": 66, "with_spin_orbit": {"sizes_of_spin_moments_μB": {"V": {"from": 2.06, "to": 2.2}, "Te": 0.1}, "net_spin_moment_μB_per_formula_unit": 8.12}, "without_it_on_the_same_k_points": {"sizes_of_spin_moments_μB": {"V": {"from": 2.06, "to": 2.19}, "Te": 0.1}, "net_spin_moment_μB_per_formula_unit": 8.08}, "list_of_orders": [{"order": "parallel spins", "energy_meV_per_magnetic_atom": 0}, {"order": "spins opposed in none of the V1–V2 pairs at 4.00 Å and all at 6.91 Å", "energy_meV_per_magnetic_atom": 9.4}, {"order": "spins opposed in 1/3 of the V1–V2 pairs at 4.00 Å and none at 6.91 Å", "energy_meV_per_magnetic_atom": 29}, {"order": "spins opposed in all of the V1–V2 pairs at 4.00 Å and none at 6.91 Å", "energy_meV_per_magnetic_atom": 34}]}, "structure": {"cell": {"a": 7.982, "c": 19.952}, "sites": [["Cu", "9b", 0.1643, 0.8357, 0], ["V", "3a", 0, 0, 0.8011], ["V", "9b", 0.1851, 0.8149, 0.1371], ["Te", "3a", 0, 0, 0.0619], ["Te", "3a", 0, 0, 0.5575], ["Te", "9b", 0.1672, 0.8328, 0.8735], ["Te", "9b", 0.1703, 0.8297, 0.3858]], "relaxed_in": "r²SCAN", "starting_structure": "a guess, made by putting other elements into another crystal's structure, and relaxing or resizing it with learned potentials"}, "ground_state": {"method": "r²SCAN", "program": "dft", "energy_above_hull_meV_per_atom": 49}, "notes_on_the_results": {"notes": ["By their coarse meshes of k-points, the list's energies can be several meV off.", "This is the lowest state found from 14 collinear starts. The list's distances and energies, per V, are from rougher runs with fewer k-points, on the structure relaxed from parallel spins. With the full k-points, and relaxed only where that promised a gain, the best other state lies 10.9 meV per V higher. The list leaves out further states, from +36 up."]}}